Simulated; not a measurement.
{"formula": "Mg3NiIn3Ge2", "space_group": "P-62m", "property": "plasma frequency and Fermi velocity", "method": {"name": "r²SCAN", "program": "The DFT code and BoltzTraP2 26.3.1", "known_error": "In our tests on 28 metals, its plasma frequencies missed the measured ones by 13% in the median and were mostly too high, most of all in the magnets Fe and FeSn, at 1.7 and 2.6 times the measured."}, "notes": ["BoltzTraP2 interpolated the bands from 252 irreducible k-points. The sums over the Fermi surface are at 300 K, without spin–orbit coupling. The plasma frequency is Drude's, unscreened. All electrons are taken to have one mean free path λ, which isn't calculated. Correlations that make electrons heavier are left out."], "structure": {"cell": {"a": 7.176, "c": 3.985}, "sites": [["Mg", "3f", 0.3878, 0, 0], ["Ni", "1a", 0, 0, 0], ["In", "3g", 0.7518, 0, 0.5], ["Ge", "2d", "1/3", "2/3", 0.5]], "relaxed_in": "r²SCAN", "starting_structure": "a guess, made by putting other elements into a known structure and scaling its cell"}, "values": {"plasma_frequency_eV": 4.15, "rms_fermi_velocity_1e5_m_per_s": 8.38, "resistivity_times_mean_free_path_1e-16_ohm_m2": 26.7, "lowest_plasma_frequency_eV": 3.13, "highest_plasma_frequency_eV": 5.66, "resistivity_times_mean_free_path_along_best_axis_1e-16_ohm_m2": 15.8, "resistivity_times_mean_free_path_along_worst_axis_1e-16_ohm_m2": 40.6}, "ground_state": {"method": "r²SCAN", "program": "dft", "energy_above_hull_meV_per_atom": 107, "magnetic_order": "none"}, "notes_on_the_results": {"notes": ["The plasma frequency is 3.13 eV in the ab plane and 5.66 along c, with a root mean square of 4.15. On their own k-mesh, these sums have 0.19 states per eV and atom at the Fermi level.", "The resistivity times λ is 40.6 × 10⁻¹⁶ Ω m² in the ab plane and 15.8 along c, with a harmonic mean of 26.7."]}, "run_times": {"this_property": ["r²SCAN single point with band energies, 2 runs (9 atoms, 360 k-points): 25 s (bands at 56 k-points) and 32 s (bands at 108 k-points) on 4 vCPUs (AMD EPYC).", "r²SCAN single point with band energies, 3 runs (9 atoms, 360 k-points): from 14 s (bands at 252 k-points) to 24 s (bands at 320 k-points) on 16 vCPUs (AMD EPYC), summing to 56 s.", "BoltzTraP2, band interpolation and Boltzmann transport, 3 runs (9 atoms, 6 bands): from 11 s (56 irreducible k-points) to 12 s (252 irreducible k-points) on 4 vCPUs (Intel Xeon), summing to 35 s.", "Together these used 21 vCPU-minutes."]}}